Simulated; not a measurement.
{"formula": "MnIn5", "space_group": "I4/mcm", "property": "altermagnetism and spin splitting", "method": {"name": "r²SCAN", "program": "dft", "known_error": "Its classing of a given order agreed with a second analysis for all 137 antiferromagnets in our tests, so it is as sure as the calculated order and structure."}, "notes": ["In the calculated order, spins are opposed in all of the Mn–Mn pairs at 5.11 Å and in none at 5.55 Å. The real crystal's pattern can be another.", "The remaining notes are on the crystal's structure and ground state.", "r²SCAN can give a metal moments that are too large, or that the real one lacks, and can choose the wrong order."], "structure": {"cell": {"a": 7.22, "c": 11.103}, "sites": [["Mn", "4a", 0, 0, 0.25], ["In", "4c", 0, 0, 0], ["In", "16l", 0.154, 0.654, 0.1423]], "relaxed_in": "r²SCAN", "starting_structure": "a guess, made by putting other elements into a known structure and scaling its cell"}, "values": {"is_altermagnet": false, "largest_spin_moment_within_a_sphere_μB": 3.82}, "ground_state": {"method": "r²SCAN", "program": "dft", "energy_above_hull_meV_per_atom": 21, "magnetic_order": "antiferromagnetic"}, "notes_on_the_results": {"notes": ["It isn't an altermagnet, since a translation takes one spin's atoms to the other's, which makes the two spins' bands the same at every k-point. None of the orders that were searched is one."]}}